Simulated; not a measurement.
{"property": "energy of a planar fault", "host": "CdS", "host_structure": "zinc-blende", "fault": "antiphase boundary on (1 1 0)", "series": ["The antiphase boundary on (1 1 0) in zinc-blende crystals", "Planar faults in zinc-blende CdS"], "definition": "The energy is the excess over the perfect crystal, for each unit of the fault's area. The two elements change places across the boundary, so that as built like atoms bond, as many of each.", "method": "r²SCAN, with plane waves and PAW, in a periodic cell with no vacuum. The learned potential PET-MAD relaxed 4 shaken starts. None of those settled as this fault. r²SCAN relaxed the ideal structure, with the atoms and the cell's third vector free. No atom was added or removed.", "known_errors": "Boundaries of this sort haven't been checked against measurements. Cells half as long again moved 14 faults' energies by 1.2 mJ/m² (0.5%) on average, and at most by 9 (2.5%). A search with about three times the starts changed none of 19 boundaries drawn at random.", "fault_energy_mJ_per_m2": null, "no_result": "It isn't stable in r²SCAN in this cell: it slid to another structure, or to the perfect crystal.", "starts_on_the_coarser_mesh_r2SCAN": [{"start": "the ideal structure", "atoms": 56, "energy_mJ_per_m2": 840, "sideways_move_from_the_ideal_ang": 1.95, "ended": "as another structure"}], "perfect_crystal_r2SCAN": {"space_group": "F-43m (216)", "unstrained_cell_to_which_the_indices_refer": {"a_ang": 5.878, "b_ang": 5.878, "c_ang": 5.878, "alpha": 90.0, "beta": 90.0, "gamma": 90.0}, "bulk_modulus_at_fixed_shape_and_sites_GPa": 61, "unstrained_gap_eV": 1.55, "atoms": [{"element": "Cd", "neighbours_ang": "4 S at 2.545", "bader_charge_e": 0.94}, {"element": "S", "neighbours_ang": "4 Cd at 2.545", "bader_charge_e": -0.94}]}, "run_times": ["r²SCAN relaxation of the perfect crystal, in the DFT code (2 atoms): 7 s on 8 vCPUs (AMD EPYC).", "a search of a boundary's structures on the learned potential PET-MAD (56 atoms): 32 s on 16 vCPUs (Intel Xeon).", "r²SCAN relaxation of a fault, with single points of it and of the perfect crystal, in the DFT code (56 atoms): 992 s on 16 vCPUs (AMD EPYC 9755)."]}